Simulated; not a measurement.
{"property": "ideal shear strength", "host": "AlN", "host_structure": "wurtzite", "load": "shear on (1 0 -1 0) along [-1 2 -1 0]", "guest": "Te on 1 of 8 N sites", "cell": "Al8N7Te", "series": ["The ideal strength of wurtzite AlN in shear on (1 0 -1 0) along [-1 2 -1 0], with a guest on 1 of 8 N sites", "The ideal strength of wurtzite AlN in shear on (1 0 -1 0) along [-1 2 -1 0], by its share of Te on N sites"], "definition": "The crystal's (1 0 -1 0) planes, whose normal is z, are sheared evenly towards [-1 2 -1 0], which is x, with its atoms and the other five stresses relaxed. The guests form an ordered, neutral superlattice, whether or not so much would dissolve. Its planes of guests can set the peak, so a random solution's strength may be quite different. The ideal strength is the first peak of the true stress against the engineering strain, along a path that keeps the cell's periodicity and the symmetry that the load leaves. It is an upper bound for a crystal with no defects, and real ones usually fail far below it.", "method": "r²SCAN, PBEsol and RPBE each relaxed the crystal and followed its own path, in VASP 6.6.1 (a patched build), in a cell of 16 atoms with 576 k-points and Gaussian smearing of 0.1 eV. All values are from plane waves to 600 eV and the PAW datasets Al, N_GW_new and Te (but Te_GW in HSE06). Stresses were corrected for the basis's Pulay stress. An optimiser of ours relaxed whatever the load's symmetry leaves free, until what was left should change the stress by about 1% or 0.02 GPa, though a point, even the peak, can be some 6% high where the crystal is about to give way. The highest point was then nudged, within that symmetry, and relaxed again more tightly. A fall of under 2% or 0.1 GPa isn't counted as a peak. The peak is the highest calculated point, so its strain can be off by half a step, and its stress can be about 2% low. HSE06 is a single point at r²SCAN's peak, on 18 k-points. Its stress is the slope of its energy along that path, with r²SCAN's change to the finer mesh added, so it only estimates its own peak. The runs had collinear spin, from a moment on the guest. With no load, the cell was also relaxed from a shake, which found nothing over 0.015 eV lower. It was then relaxed with each unlike bond of the guest pulled open by 1 Å, which led to a magnetic state of the same form that is 0.30 eV lower, and was kept. The pure host's path, on its own usual k-mesh, was tested near its highest stress, and further back if it was unstable there. The test took the phonons by finite displacements (Phonopy), at the 8 wavevectors of a supercell of 32 atoms with 64 k-points, and long waves in every direction from the elastic constants under that stress. It misses instabilities at other wavevectors, and any that has healed by that strain. Wavevectors are in the conventional cell's reciprocal vectors. Gaps are those on the k-mesh. There is no spin–orbit coupling, zero-point motion or temperature.", "known_errors": "Values of this sort haven't been checked against measurements. In a sample of cases, a finer k-mesh with less smearing moved most peaks by under 1%, but several metals' by up to 7%. Where a curve pauses, the mesh can also decide whether that pause counts as the first peak, and so change the value severalfold. Single points in a second code, our DFT code, on the same structures gave most peak stresses within 2%, and all over 1 GPa within 6%. Where PBEsol's peak was estimated in the same way as HSE06's, as a test, it missed that functional's own by 1% at the median, but by over 10% in a few cases. ", "peak_stress_GPa": {"r2SCAN": 16.1, "PBEsol": 13.9, "RPBE": 13.7, "HSE06": 16.0}, "agreement": "The methods span 2.4 GPa, or 16% of their mean size.", "strain_at_the_peak_percent": {"r2SCAN": 24.5, "PBEsol": 24.5, "RPBE": 22.8}, "how_the_path_ends": {"r2SCAN, PBEsol and RPBE": "The stress passes through a smooth peak."}, "earlier_instability": "Whether a distortion that the path forbids sets in earlier wasn't tested. In r²SCAN, in the pure host, no tested phonon or long wave is clearly unstable at a strain of 21.0%, where the stress is 99% of its highest.", "pure_host_peak_stress_on_the_same_k_points_GPa": {"r2SCAN": 19.9, "PBEsol": 16.8, "RPBE": 18.0}, "change_from_the_pure_host_percent": {"r2SCAN": -19.2, "PBEsol": -17.2, "RPBE": -23.6}, "agreement_on_the_change": "The methods agree on the sign. They span 6.4 percentage points, or 32% of their mean size.", "unstrained_crystal": {"space_group": "P3m1 (156)", "conventional_cell_to_which_the_indices_refer_as_a_mean_over_the_supercell": {"r2SCAN": {"a_ang": 3.251, "c_ang": 5.264, "gamma": 120.0}, "PBEsol": {"a_ang": 3.257, "c_ang": 5.274, "gamma": 120.0}, "RPBE": {"a_ang": 3.296, "c_ang": 5.337, "gamma": 120.0}}, "volume_that_the_guest_adds_good_to_about_1_r2SCAN_ang3": 26.6, "guest_moment_r2SCAN_muB": 0.0, "structure_r2SCAN": {"cell_ang": [[0.0, 5.264, 0.0], [-3.251, 0.0, 5.632], [3.251, 0.0, 5.632]], "atoms_ang": ["Al -1.626 4.654 6.570", "Al -0.369 2.778 2.090", "N -0.057 4.647 1.910", "Al 1.626 5.314 6.552", "Al 0.369 2.778 7.722", "N 1.626 1.977 6.511", "N 0.057 4.647 7.542", "Al 0.016 5.314 3.764", "Al -1.626 2.778 4.268", "N 0.052 1.977 3.784", "N -1.626 4.647 4.628", "Al -0.016 5.314 9.395", "Al 1.626 2.640 4.693", "N -0.052 1.977 9.416", "N 1.626 4.633 4.693", "Te -1.626 1.913 6.570"]}}, "path_r2SCAN": {"columns": ["strain_percent", "stress_GPa", "energy_meV_per_atom", "volume_change_percent", "strain_along_z_percent", "the_Al–N_bond_that_stretches_most_ang", "gap_eV", "moment_muB_per_cell"], "rows": ["0.0 | 0.0 | 0.0 | 0.0 | 0.0 | 1.935 | 0.55 | 1.0", "1.4 | 1.5 | 0.8 | 0.0 | 0.0 | 1.939 | 0.54 | 1.0", "3.5 | 3.73 | 4.9 | 0.0 | 0.1 | 1.947 | 0.54 | 1.0", "7.0 | 7.28 | 19.5 | -0.1 | 0.4 | 1.961 | 0.5 | 1.0", "10.5 | 10.5 | 43.1 | -0.1 | 0.8 | 1.978 | 0.45 | 1.0", "14.0 | 13.2 | 74.6 | -0.3 | 1.4 | 2.001 | 0.38 | 1.0", "17.5 | 15.1 | 112.4 | -0.6 | 2.0 | 2.034 | 0.3 | 1.0", "21.0 | 15.9 | 153.8 | -0.9 | 2.7 | 2.085 | 0.26 | 1.0", "24.5 | 16.1 | 196.2 | -1.2 | 3.4 | 2.169 | 0.23 | 1.0", "26.2 | 16.0 | 217.3 | -1.2 | 3.7 | 2.242 | 0.19 | 1.0"]}, "path_PBEsol_strain_percent_and_stress_GPa": "0.0 0.0; 1.4 1.32; 3.5 3.27; 7.0 6.37; 10.5 9.11; 14.0 11.3; 17.5 12.8; 21.0 13.5; 24.5 13.9; 28.0 13.8", "path_RPBE_strain_percent_and_stress_GPa": "0.0 0.0; 1.4 1.31; 3.5 3.25; 7.0 6.34; 10.5 9.11; 14.0 11.4; 17.5 13.0; 21.0 13.7; 22.8 13.7; 23.6 13.7", "at_the_highest_stress_r2SCAN": {"space_group": "P1 (1)", "stresses_xx_yy_zz_yz_xz_xy_GPa_tension_positive": [0.01, 0.0, -0.01, -0.01, 16.1, 0.01], "bonds_in_the_cell_with_their_lengths_unstrained_and_here_ang": ["1 Al–N: 1.93 to 2.17", "1 Al–N: 1.98 to 2.16", "1 Al–N: 1.93 to 2.10", "1 Al–N: 1.94 to 2.10", "1 Al–N: 1.98 to 2.10", "1 Al–N: 1.94 to 2.03", "1 Al–Te: 2.46 to 2.57", "20 more sets", "1 Al–N: 1.93 to 1.87", "1 Al–N: 1.98 to 1.91", "1 Al–N: 1.94 to 1.87"], "structure": {"cell_ang": [[0.081, 5.206, 0.0], [-1.762, -0.051, 5.822], [4.522, -0.051, 5.822]], "atoms_ang": ["Al 0.256 4.563 6.676", "Al 0.270 2.710 2.083", "N 0.505 4.597 1.948", "Al 3.347 5.200 6.835", "Al 2.305 2.688 8.121", "N 3.401 1.904 6.794", "N 1.934 4.522 7.929", "Al 0.952 5.231 3.780", "Al -0.633 2.704 4.400", "N 0.961 1.930 3.707", "N -0.523 4.548 4.799", "Al 2.301 5.136 9.756", "Al 2.599 2.573 4.975", "N 2.241 1.825 9.784", "N 2.606 4.532 4.983", "Te 0.448 1.870 6.580"]}}, "gaps_there_on_HSE06's_mesh_eV": {"HSE06": 0.49, "r2SCAN": 0.22}, "run_times": ["r²SCAN relaxation of the crystal, in VASP, 2 runs (4 atoms): 35 to 196 s each on 16 vCPUs (AMD EPYC).", "r²SCAN relaxations of the crystal with its guest, in VASP (16 atoms): 1,042 s on 32 vCPUs (AMD EPYC).", "r²SCAN relaxation of the crystal, in VASP, 2 runs (16 atoms): 1,620 to 2,744 s each on 32 vCPUs (AMD EPYC, Intel Xeon).", "r²SCAN relaxations along the path, in VASP, 11 runs (16 atoms): 1,272 to 13,966 s each on 32 vCPUs (AMD EPYC, Intel Xeon).", "r²SCAN relaxations along the path, in VASP, 4 runs (4 atoms): 451 to 1,229 s each on 16 vCPUs (AMD EPYC, Intel Xeon).", "r²SCAN phonons and stiffness of the unstrained crystal, in VASP (32 atoms): 849 s on 32 vCPUs (AMD EPYC).", "r²SCAN phonons and stiffness of the strained crystal, in VASP (32 atoms): 3,470 s on 32 vCPUs (AMD EPYC).", "HSE06 single point at the peak, in VASP (16 atoms): 397 s on 32 vCPUs (Intel Xeon).", "r²SCAN single point at the peak, in VASP (16 atoms): 96 s on 32 vCPUs (AMD EPYC).", "PBEsol relaxation of the crystal, in VASP (16 atoms): 294 s on 32 vCPUs (AMD EPYC).", "PBEsol relaxations along the path, in VASP, 5 runs (16 atoms): 1,170 to 3,886 s each on 32 vCPUs (AMD EPYC, Intel Xeon).", "PBEsol relaxation of the crystal, in VASP (4 atoms): 33 s on 16 vCPUs (AMD EPYC).", "PBEsol relaxations along the path, in VASP (4 atoms): 653 s on 16 vCPUs (AMD EPYC).", "RPBE relaxation of the crystal, in VASP (16 atoms): 368 s on 32 vCPUs (AMD EPYC).", "RPBE relaxations along the path, in VASP, 9 runs (16 atoms): 1,205 to 4,492 s each on 32 vCPUs (AMD EPYC, Intel Xeon).", "RPBE relaxation of the crystal, in VASP (4 atoms): 41 s on 16 vCPUs (Intel Xeon).", "RPBE relaxations along the path, in VASP (4 atoms): 674 s on 16 vCPUs (AMD EPYC)."]}